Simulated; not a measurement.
{"series": "Wet etching by HF with acetic acid, with 3 further water molecules: Si–NHSiH₃, with NH₂ or OH on the centre", "what_changes": "the number of OH groups on the centre", "about": "These values are gathered from the members' own records, and the series may have further members that aren't given here. A pair of members is compared in the methods that have both. The methods disagree on it if two put it in opposite orders, each by more than any stated margin, and it's otherwise too close to tell if one is within that margin. Signs are counted likewise. A percentage is null where the mean size is within the margin. Agreement between methods doesn't show that they're right.", "quantities": [{"quantity": "the free-energy barrier at 25 °C, in kJ/mol, as the largest rise from the separate reactants, their complex or an intermediate", "methods_and_checks": ["Each cluster is a free molecule, whose name gives the bond that breaks after a dash, or as atoms 1 and 2 of its SMILES, and one step's rate isn't a film's etch rate. The functionals' values are def2-TZVPD single points by PySCF 2.15.1, in SMD water unless another continuum is named, on B3LYP-D4's structures, which a learned potential proposed, and with B3LYP-D4's vibrations. Any CCSD(T) is Psi4 1.11's DLPNO, with MP2's correction to the basis limit and ωB97M-V's solvation. The separate reactants are the cluster alone, and the etchant with its waters, each at 1 mol/L but for water, which is pure. Every method's barrier is along the path whose top is the lowest found by ωB97M-V, though it may start from a minimum beside that path, and every method's highest free energy is on that same path, which needn't be the lowest by the other methods. These calculations missed their check against measurements. ωB97M-V's barriers are 13 kJ/mol (17%) off on average for molecules in water, and order 49 of 53 clearly different pairs rightly, but its differences are about as far off as the measured ones are large. Against films' etch rates it's 27 kJ/mol (30%) off for Si, Ge and their compounds, and 44 (54%) too low for metals' oxides. It orders only 24 of 35 clear pairs of films rightly, and wrongly makes nitride faster than silica in dilute HF, and Ge slower than Si in H₂O₂.", "The etchant's parts start together, and the cost of bringing them together from a dilute bath is left out."]}, {"quantity": "the path's highest free energy above the separate reactants at 25 °C, in kJ/mol", "methods_and_checks": ["Each cluster is a free molecule, whose name gives the bond that breaks after a dash, or as atoms 1 and 2 of its SMILES, and one step's rate isn't a film's etch rate. The functionals' values are def2-TZVPD single points by PySCF 2.15.1, in SMD water unless another continuum is named, on B3LYP-D4's structures, which a learned potential proposed, and with B3LYP-D4's vibrations. Any CCSD(T) is Psi4 1.11's DLPNO, with MP2's correction to the basis limit and ωB97M-V's solvation. The separate reactants are the cluster alone, and the etchant with its waters, each at 1 mol/L but for water, which is pure. Every method's barrier is along the path whose top is the lowest found by ωB97M-V, though it may start from a minimum beside that path, and every method's highest free energy is on that same path, which needn't be the lowest by the other methods. These calculations missed their check against measurements. ωB97M-V's barriers are 13 kJ/mol (17%) off on average for molecules in water, and order 49 of 53 clearly different pairs rightly, but its differences are about as far off as the measured ones are large. Against films' etch rates it's 27 kJ/mol (30%) off for Si, Ge and their compounds, and 44 (54%) too low for metals' oxides. It orders only 24 of 35 clear pairs of films rightly, and wrongly makes nitride faster than silica in dilute HF, and Ge slower than Si in H₂O₂.", "The etchant's parts start together, and the cost of bringing them together from a dilute bath is left out."], "members": [{"member": "Si(NH₂)₃–NHSiH₃", "ωB97M-V": -1.7, "PBE0-D3(BJ)": 1.8, "r²SCAN-D4": -3.8, "LC-ωPBE-D3(BJ)": -2.9, "ωB97M-V in C-PCM": 14.1}, {"member": "Si(NH₂)₂(OH)–NHSiH₃", "ωB97M-V": -3.5, "PBE0-D3(BJ)": 1.0, "r²SCAN-D4": -5.3, "LC-ωPBE-D3(BJ)": -3.7, "ωB97M-V in C-PCM": 7.5}, {"member": "Si(OH)₃–NHSiH₃", "ωB97M-V": 36.2, "PBE0-D3(BJ)": 36.8, "r²SCAN-D4": 30.0, "LC-ωPBE-D3(BJ)": 36.3, "ωB97M-V in C-PCM": 37.7}], "agreement": {"margin": 4.0, "all methods": {"on_each_member's_sign": {"agree": 1, "disagree": 1, "too_close_to_tell": 1}, "on_each_pair's_order": {"agree": 2, "disagree": 0, "too_close_to_tell": 1}}, "PBE0-D3(BJ) against ωB97M-V": {"on_each_member's_sign": {"agree": 1, "disagree": 0, "too_close_to_tell": 2}, "on_each_pair's_order": {"agree": 2, "disagree": 0, "too_close_to_tell": 1}, "mean_difference": 2.87, "mean_absolute_difference_as_percent_of_the_mean_size": 20.8, "mean_absolute_difference_in_changes_between_members_as_percent_of_their_mean_size": 9.8}, "r²SCAN-D4 against ωB97M-V": {"on_each_member's_sign": {"agree": 1, "disagree": 0, "too_close_to_tell": 2}, "on_each_pair's_order": {"agree": 2, "disagree": 0, "too_close_to_tell": 1}, "mean_difference": -3.37, "mean_absolute_difference_as_percent_of_the_mean_size": 24.4, "mean_absolute_difference_in_changes_between_members_as_percent_of_their_mean_size": 11.1}, "LC-ωPBE-D3(BJ) against ωB97M-V": {"on_each_member's_sign": {"agree": 1, "disagree": 0, "too_close_to_tell": 2}, "on_each_pair's_order": {"agree": 2, "disagree": 0, "too_close_to_tell": 1}, "mean_difference": -0.433, "mean_absolute_difference_as_percent_of_the_mean_size": 3.6, "mean_absolute_difference_in_changes_between_members_as_percent_of_their_mean_size": 3.3}, "ωB97M-V in C-PCM against ωB97M-V": {"on_each_member's_sign": {"agree": 1, "disagree": 0, "too_close_to_tell": 2}, "on_each_pair's_order": {"agree": 2, "disagree": 0, "too_close_to_tell": 1}, "mean_difference": 9.43, "mean_absolute_difference_as_percent_of_the_mean_size": 68.4, "mean_absolute_difference_in_changes_between_members_as_percent_of_their_mean_size": 36.0}}}]}